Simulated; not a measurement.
{"series": "Paramagnetic pairs with Ca on a site of Zr in monoclinic ZrO₂, at the charge 0", "what_changes": "its partner (a small v is a vacancy)", "about": "These values are gathered from the members' own records, and the series may have further members that aren't given here. A pair of members is compared in the methods that have both. The methods disagree on it if two put it in opposite orders, each by more than any stated margin, and it's otherwise too close to tell if one is within that margin. Signs are counted likewise. A percentage is null where the mean size is within the margin. Agreement between methods doesn't show that they're right.", "quantities": [{"quantity": "the principal hyperfine coupling of ¹⁷O, for the shell and along the axis where it's largest in HSE06, in MHz", "methods_and_checks": ["These are calculated by DFT in VASP, in HSE06, a dielectric-dependent PBE0, r²SCAN and PBEsol, all at HSE06's static structure, with no spin–orbit coupling. Even in the hybrids, a small isotropic part can be off by tens of per cent or more for that reason, as each record's tests on radicals show. Each cell has one k-point. For the same spin density a coupling goes as 1/S. Against measured couplings, HSE06's median error in size was 7% for nuclei other than transition-metal guests' own, which passed our check, and 39% for those, which missed it: d³ and d⁵ ions were too small, and the d⁷ and d⁸ ions of Co, Ni and Cu too large."], "members": [{"member": "Cl_O, S = 1/2", "note": "on site 2 of O's 2 kinds (3 Zr at a mean 2.09 Å in the crystal); a small coupling of Zr is rough; never the lowest charge", "HSE06": -279.0, "DD-PBE0": -269.0, "r²SCAN": -304.0, "PBEsol": -204.0}, {"member": "F_O, S = 1/2", "note": "on site 2 of O's 2 kinds (3 Zr at a mean 2.09 Å in the crystal); a small coupling of Zr is rough; never the lowest charge", "HSE06": -241.0, "DD-PBE0": -233.0, "r²SCAN": -262.0, "PBEsol": -188.0}, {"member": "H_i, S = 1/2", "note": "a small coupling of Zr is rough; never the lowest charge", "HSE06": -254.0, "DD-PBE0": -244.0, "r²SCAN": -268.0, "PBEsol": -183.0}, {"member": "Nb_Zr, S = 1/2", "note": "a small coupling of Zr is rough; never the lowest charge", "HSE06": -238.0, "DD-PBE0": -231.0, "r²SCAN": -259.0, "PBEsol": -186.0}, {"member": "Ta_Zr, S = 1/2", "note": "a small coupling of Zr is rough; never the lowest charge", "HSE06": -290.0, "DD-PBE0": -281.0, "r²SCAN": -309.0, "PBEsol": -185.0}], "agreement": {"margin": 1.0, "all methods": {"on_each_member's_sign": {"agree": 5, "disagree": 0}, "on_each_pair's_order": {"agree": 5, "disagree": 4, "too_close_to_tell": 1}}, "DD-PBE0 against HSE06": {"on_each_member's_sign": {"agree": 5, "disagree": 0}, "on_each_pair's_order": {"agree": 10, "disagree": 0}, "mean_difference": 8.8, "mean_absolute_difference_as_percent_of_the_mean_size": 3.4, "mean_absolute_difference_in_changes_between_members_as_percent_of_their_mean_size": 5.6}, "r²SCAN against HSE06": {"on_each_member's_sign": {"agree": 5, "disagree": 0}, "on_each_pair's_order": {"agree": 10, "disagree": 0}, "mean_difference": -20.0, "mean_absolute_difference_as_percent_of_the_mean_size": 7.7, "mean_absolute_difference_in_changes_between_members_as_percent_of_their_mean_size": 16.9}, "PBEsol against HSE06": {"on_each_member's_sign": {"agree": 5, "disagree": 0}, "on_each_pair's_order": {"agree": 5, "disagree": 4, "too_close_to_tell": 1}, "mean_difference": 71.2, "mean_absolute_difference_as_percent_of_the_mean_size": 27.3, "mean_absolute_difference_in_changes_between_members_as_percent_of_their_mean_size": 90.1}}}, {"quantity": "the principal hyperfine coupling of ⁹¹Zr, for the shell and along the axis where it's largest in HSE06, in MHz", "methods_and_checks": ["These are calculated by DFT in VASP, in HSE06, a dielectric-dependent PBE0, r²SCAN and PBEsol, all at HSE06's static structure, with no spin–orbit coupling. Even in the hybrids, a small isotropic part can be off by tens of per cent or more for that reason, as each record's tests on radicals show. Each cell has one k-point. For the same spin density a coupling goes as 1/S. Against measured couplings, HSE06's median error in size was 7% for nuclei other than transition-metal guests' own, which passed our check, and 39% for those, which missed it: d³ and d⁵ ions were too small, and the d⁷ and d⁸ ions of Co, Ni and Cu too large."], "members": [{"member": "Cl_O, S = 1/2", "note": "on site 2 of O's 2 kinds (3 Zr at a mean 2.09 Å in the crystal); a small coupling of Zr is rough; never the lowest charge", "HSE06": 9.59, "DD-PBE0": 8.89, "r²SCAN": 9.07, "PBEsol": 8.48}, {"member": "F_O, S = 1/2", "note": "on site 2 of O's 2 kinds (3 Zr at a mean 2.09 Å in the crystal); a small coupling of Zr is rough; never the lowest charge", "HSE06": 18.3, "DD-PBE0": 17.4, "r²SCAN": 15.2, "PBEsol": 13.0}, {"member": "H_i, S = 1/2", "note": "a small coupling of Zr is rough; never the lowest charge", "HSE06": 14.1, "DD-PBE0": 13.3, "r²SCAN": 13.3, "PBEsol": 11.9}, {"member": "Nb_Zr, S = 1/2", "note": "a small coupling of Zr is rough; never the lowest charge", "HSE06": 18.1, "DD-PBE0": 17.1, "r²SCAN": 15.3, "PBEsol": 13.2}, {"member": "Ta_Zr, S = 1/2", "note": "a small coupling of Zr is rough; never the lowest charge", "HSE06": 13.1, "DD-PBE0": 12.4, "r²SCAN": 12.2, "PBEsol": 9.2}], "agreement": {"margin": 1.0, "all methods": {"on_each_member's_sign": {"agree": 5, "disagree": 0}, "on_each_pair's_order": {"agree": 7, "disagree": 0, "too_close_to_tell": 3}}, "DD-PBE0 against HSE06": {"on_each_member's_sign": {"agree": 5, "disagree": 0}, "on_each_pair's_order": {"agree": 8, "disagree": 0, "too_close_to_tell": 2}, "mean_difference": -0.82, "mean_absolute_difference_as_percent_of_the_mean_size": 5.6, "mean_absolute_difference_in_changes_between_members_as_percent_of_their_mean_size": 3.6}, "r²SCAN against HSE06": {"on_each_member's_sign": {"agree": 5, "disagree": 0}, "on_each_pair's_order": {"agree": 8, "disagree": 0, "too_close_to_tell": 2}, "mean_difference": -1.62, "mean_absolute_difference_as_percent_of_the_mean_size": 11.1, "mean_absolute_difference_in_changes_between_members_as_percent_of_their_mean_size": 31.9}, "PBEsol against HSE06": {"on_each_member's_sign": {"agree": 5, "disagree": 0}, "on_each_pair's_order": {"agree": 7, "disagree": 0, "too_close_to_tell": 3}, "mean_difference": -3.48, "mean_absolute_difference_as_percent_of_the_mean_size": 23.8, "mean_absolute_difference_in_changes_between_members_as_percent_of_their_mean_size": 49.4}}}]}